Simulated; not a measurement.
{"formula": "La8CO4N3", "space_group": "R-3m", "property": "Bader charges", "method": {"name": "r²SCAN, with Bader's analysis of the density", "program": "our DFT code", "known_error": "In our tests on over 100 crystals, our DFT code's and VASP's mean charges of an element differed by 0.01 e in the median, and by about 0.3 e at most, in perchlorates, where our DFT code's match a calculation with all the electrons."}, "notes": ["A Bader charge is not an oxidation state: in a salt it's usually smaller, and in an alloy it also counts how the atoms share the space.", "Our own script averages the atoms' charges, and gives any maximum of the density on a bond between two like atoms of a non-metal or metalloid to those atoms.", "Electrons between the atoms, as in an electride, count as an atom's unless the density has a maximum there."], "values": {"mean_charges_e": {"La": 1.69, "C": -2.05, "O": -1.47, "N": -1.85}, "mean_basin_volumes_Å3": {"La": 20.5, "C": 18.6, "O": 14.5, "N": 16.3}}, "structure": {"cell": {"a": 7.437, "c": 18.157}, "sites": [["La", "6c", 0, 0, 0.2524], ["La", "18h", 0.1671, 0.8329, 0.0821], ["C", "3a", 0, 0, 0], ["O", "3b", 0, 0, 0.5], ["O", "9d", 0.5, 0, 0.5], ["N", "9e", 0.5, 0, 0]], "relaxed_in": "r²SCAN", "starting_structure": "a guess, made by putting other elements into another crystal's structure, and relaxing or resizing it with learned potentials"}, "ground_state": {"method": "r²SCAN", "program": "our DFT code", "energy_above_hull_meV_per_atom": 6, "magnetic_order": "none"}, "run_times": {"this_property": ["Our DFT code, r²SCAN single point with Bader charges (16 atoms, 9×9×9 k-mesh): 18 s on 16 vCPUs (AMD EPYC)."]}}